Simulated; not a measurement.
{"formula": "Fr2CrSe2", "space_group": "Ibam", "property": "Bader charges", "method": {"name": "r²SCAN+rVV10, with Bader's analysis of the density", "program": "our DFT code", "known_error": "In our tests on over 100 crystals, our DFT code's and VASP's mean charges of an element differed by 0.01 e in the median, and by about 0.3 e at most, in perchlorates, where our DFT code's match a calculation with all the electrons."}, "notes": ["A Bader charge is not an oxidation state: in a salt it's usually smaller, and in an alloy it also counts how the atoms share the space.", "Our own script averages the atoms' charges, and gives any maximum of the density on a bond between two like atoms of a non-metal or metalloid to those atoms.", "The values leave out spin–orbit coupling.", "The remaining notes are on the crystal's structure and ground state.", "Nearly all the compounds of Fr from which the hull is built are copies of like elements' compounds, so a missing competing phase is likelier than usual.", "Without a U, the gap in r²SCAN+rVV10 of a compound with moments on an open d shell can be several times too narrow.", "r²SCAN+rVV10 can choose the wrong magnetic order, or give one to a crystal that really has none."], "values": {"mean_charges_e": {"Fr": 0.76, "Cr": 1.02, "Se": -1.27}, "mean_basin_volumes_Å3": {"Fr": 44.3, "Cr": 14.4, "Se": 40.6}}, "structure": {"cell": {"a": 7.405, "b": 14.822, "c": 6.746}, "sites": [["Fr", "8j", 0.1567, 0.3532, 0], ["Cr", "4a", 0, 0, 0.25], ["Se", "8j", 0.1484, 0.1039, 0]], "relaxed_in": "r²SCAN+rVV10", "starting_structure": "a guess, made by putting other elements into another crystal's structure, with its cell estimated from like compounds, by learned potentials and a fit to DFT's volumes"}, "ground_state": {"method": "r²SCAN+rVV10", "program": "our DFT code", "energy_above_hull_meV_per_atom": 9, "magnetic_order": "antiferromagnetic"}, "run_times": {"this_property": ["Our DFT code, r²SCAN+rVV10 single point with Bader charges (10 atoms, 120 k-points, spin-polarised): 49 s on 16 vCPUs (Intel Xeon)."]}}